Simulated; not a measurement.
{"series": "The 180° wall on (21-30), an IDB* with a kink every 2½ cells, whose step moves those kinks, in GaN, on its own relaxed lattice, with a defect at (0.333, 0.667, 0) of the non-polar parent's cell, in a supercell of 216 sites", "what_changes": "the defect", "about": "These values are gathered from the members' own records, and the series may have further members that aren't given here. A pair of members is compared in the methods that have both. The methods disagree on it if two put it in opposite orders, each by more than any stated margin, and it's otherwise too close to tell if one is within that margin. Signs are counted likewise. A percentage is null where the mean size is within the margin. Agreement between methods doesn't show that they're right.", "quantities": [{"quantity": "the defect's binding energy to the wall, in eV", "methods_and_checks": ["Plane-wave PAW DFT at 0 K in the DFT code. The structures are r²SCAN+rVV10's, and the other methods are single points on those, scaled to their own lattices. No measured binding energy was found. In cells of 1.5 to 2.25 times the area, those of 54 cases in wurtzites changed on average by 7% of their mean size (one more took another form), three in PbTiO₃ by 27% and nine in HfO₂ by 23%."], "members": [{"member": "Al in place of Ga, neutral", "r²SCAN+rVV10": 0.063, "r²SCAN": 0.062, "PBEsol": 0.055, "LDA": 0.06, "HSE06": 0.062}, {"member": "B in place of Ga, neutral", "r²SCAN+rVV10": 0.262, "r²SCAN": 0.27, "PBEsol": 0.249, "LDA": 0.25, "HSE06": 0.282}, {"member": "Be in place of Ga, with a charge of −1", "r²SCAN+rVV10": 0.142, "r²SCAN": 0.144, "PBEsol": 0.128, "LDA": 0.135, "HSE06": 0.148}, {"member": "Ca in place of Ga, with a charge of −1", "r²SCAN+rVV10": 0.205, "r²SCAN": 0.189, "PBEsol": 0.19, "LDA": 0.212, "HSE06": 0.181}, {"member": "Cr in place of Ga, neutral", "note": "In LDA the filled and empty levels of one structure lie only 0.12 eV apart, so its charges may not be where they are named.", "r²SCAN+rVV10": 0.285, "r²SCAN": 0.281, "PBEsol": 0.289, "LDA": 0.304, "HSE06": 0.29}, {"member": "Fe in place of Ga, neutral", "r²SCAN+rVV10": 0.082, "r²SCAN": 0.079, "PBEsol": 0.089, "LDA": 0.099, "HSE06": 0.073}, {"member": "Gd in place of Ga, neutral", "r²SCAN+rVV10": 0.141, "r²SCAN": 0.126, "PBEsol": 0.135, "LDA": 0.155, "HSE06": 0.128}, {"member": "Ge in place of Ga, with a charge of +1", "r²SCAN+rVV10": 0.105, "r²SCAN": 0.103, "PBEsol": 0.099, "LDA": 0.102, "HSE06": 0.104}, {"member": "Hf in place of Ga, with a charge of +1", "r²SCAN+rVV10": 0.123, "r²SCAN": 0.112, "PBEsol": 0.126, "LDA": 0.141, "HSE06": 0.115}, {"member": "In in place of Ga, neutral", "r²SCAN+rVV10": 0.018, "r²SCAN": 0.018, "PBEsol": 0.015, "LDA": 0.016, "HSE06": 0.017}, {"member": "La in place of Ga, neutral", "r²SCAN+rVV10": 0.175, "r²SCAN": 0.158, "PBEsol": 0.184, "LDA": 0.205, "HSE06": 0.153}, {"member": "Lu in place of Ga, neutral", "r²SCAN+rVV10": 0.103, "r²SCAN": 0.091, "PBEsol": 0.098, "LDA": 0.113, "HSE06": 0.1}, {"member": "Mg in place of Ga, with a charge of −1", "r²SCAN+rVV10": 0.089, "r²SCAN": 0.082, "PBEsol": 0.08, "LDA": 0.093, "HSE06": 0.081}, {"member": "Nb in place of Ga, with a charge of +2", "r²SCAN+rVV10": 0.202, "r²SCAN": 0.198, "PBEsol": 0.201, "LDA": 0.204, "HSE06": 0.199}, {"member": "Sc in place of Ga, neutral", "r²SCAN+rVV10": 0.128, "r²SCAN": 0.118, "PBEsol": 0.129, "LDA": 0.146, "HSE06": 0.113}, {"member": "Si in place of Ga, with a charge of +1", "r²SCAN+rVV10": 0.191, "r²SCAN": 0.188, "PBEsol": 0.18, "LDA": 0.185, "HSE06": 0.185}, {"member": "Ta in place of Ga, with a charge of +2", "r²SCAN+rVV10": 0.203, "r²SCAN": 0.2, "PBEsol": 0.199, "LDA": 0.203, "HSE06": 0.197}, {"member": "Ti in place of Ga, with a charge of +1", "r²SCAN+rVV10": 0.187, "r²SCAN": 0.181, "PBEsol": 0.192, "LDA": 0.209, "HSE06": 0.181}, {"member": "Y in place of Ga, neutral", "r²SCAN+rVV10": 0.166, "r²SCAN": 0.149, "PBEsol": 0.155, "LDA": 0.177, "HSE06": 0.148}, {"member": "Yb in place of Ga, neutral", "r²SCAN+rVV10": 0.121, "r²SCAN": 0.107, "PBEsol": 0.113, "LDA": 0.131, "HSE06": 0.11}, {"member": "Zn in place of Ga, with a charge of −1", "r²SCAN+rVV10": 0.051, "r²SCAN": 0.048, "PBEsol": 0.043, "LDA": 0.046, "HSE06": 0.05}, {"member": "Zr in place of Ga, with a charge of +1", "r²SCAN+rVV10": 0.15, "r²SCAN": 0.137, "PBEsol": 0.151, "LDA": 0.169, "HSE06": 0.139}, {"member": "a vacancy of Ga, with a charge of −3", "r²SCAN+rVV10": 0.607, "r²SCAN": 0.581, "PBEsol": 0.584, "LDA": 0.608, "HSE06": 0.582}], "agreement": {"margin": 0.02, "all methods": {"on_each_member's_sign": {"agree": 22, "disagree": 0, "too_close_to_tell": 1}, "on_each_pair's_order": {"agree": 201, "disagree": 0, "too_close_to_tell": 52}}, "r²SCAN against r²SCAN+rVV10": {"on_each_member's_sign": {"agree": 22, "disagree": 0, "too_close_to_tell": 1}, "on_each_pair's_order": {"agree": 211, "disagree": 0, "too_close_to_tell": 42}, "mean_difference": -0.0077, "mean_absolute_difference_as_percent_of_the_mean_size": 5.2, "mean_absolute_difference_in_changes_between_members_as_percent_of_their_mean_size": 8.0}, "PBEsol against r²SCAN+rVV10": {"on_each_member's_sign": {"agree": 22, "disagree": 0, "too_close_to_tell": 1}, "on_each_pair's_order": {"agree": 211, "disagree": 0, "too_close_to_tell": 42}, "mean_difference": -0.005, "mean_absolute_difference_as_percent_of_the_mean_size": 4.6, "mean_absolute_difference_in_changes_between_members_as_percent_of_their_mean_size": 8.3}, "LDA against r²SCAN+rVV10": {"on_each_member's_sign": {"agree": 22, "disagree": 0, "too_close_to_tell": 1}, "on_each_pair's_order": {"agree": 210, "disagree": 0, "too_close_to_tell": 43}, "mean_difference": 0.00713, "mean_absolute_difference_as_percent_of_the_mean_size": 6.3, "mean_absolute_difference_in_changes_between_members_as_percent_of_their_mean_size": 11.8}, "HSE06 against r²SCAN+rVV10": {"on_each_member's_sign": {"agree": 22, "disagree": 0, "too_close_to_tell": 1}, "on_each_pair's_order": {"agree": 210, "disagree": 0, "too_close_to_tell": 43}, "mean_difference": -0.007, "mean_absolute_difference_as_percent_of_the_mean_size": 5.9, "mean_absolute_difference_in_changes_between_members_as_percent_of_their_mean_size": 10.4}}}, {"quantity": "the barrier of the step through the defect, as the mean of its two directions, less the clean wall's, in eV", "methods_and_checks": ["Plane-wave PAW DFT at 0 K in the DFT code. The structures are r²SCAN+rVV10's, and the other methods are single points on those, scaled to their own lattices. These barriers are for a periodic cell, and none has been checked against a measurement. In AlN eight defects' effects on one changed by 100% of their mean size, on average, in a cell of twice the area."], "members": [{"member": "Al in place of Ga, neutral", "r²SCAN+rVV10": 0.137, "r²SCAN": 0.137, "PBEsol": 0.101, "LDA": 0.099, "HSE06": 0.129}, {"member": "B in place of Ga, neutral", "r²SCAN+rVV10": -0.178, "r²SCAN": -0.187, "PBEsol": -0.053, "LDA": -0.038, "HSE06": -0.136}, {"member": "Be in place of Ga, with a charge of −1", "r²SCAN+rVV10": -0.042, "r²SCAN": -0.048, "PBEsol": -0.037, "LDA": -0.042, "HSE06": -0.053}, {"member": "Ca in place of Ga, with a charge of −1", "r²SCAN+rVV10": -0.257, "r²SCAN": -0.24, "PBEsol": -0.236, "LDA": -0.265, "HSE06": -0.225}, {"member": "Cr in place of Ga, neutral", "note": "In LDA the filled and empty levels of one structure lie only 0.12 eV apart, so its charges may not be where they are named.", "r²SCAN+rVV10": -0.178, "r²SCAN": -0.174, "PBEsol": -0.145, "LDA": -0.149, "HSE06": -0.153}, {"member": "Fe in place of Ga, neutral", "r²SCAN+rVV10": -0.119, "r²SCAN": -0.119, "PBEsol": -0.138, "LDA": -0.147, "HSE06": -0.11}, {"member": "Gd in place of Ga, neutral", "r²SCAN+rVV10": -0.293, "r²SCAN": -0.281, "PBEsol": -0.283, "LDA": -0.303, "HSE06": -0.274}, {"member": "Ge in place of Ga, with a charge of +1", "r²SCAN+rVV10": 0.202, "r²SCAN": 0.206, "PBEsol": 0.148, "LDA": 0.144, "HSE06": 0.222}, {"member": "Hf in place of Ga, with a charge of +1", "r²SCAN+rVV10": -0.343, "r²SCAN": -0.327, "PBEsol": -0.323, "LDA": -0.343, "HSE06": -0.337}, {"member": "In in place of Ga, neutral", "r²SCAN+rVV10": -0.066, "r²SCAN": -0.057, "PBEsol": -0.054, "LDA": -0.06, "HSE06": -0.046}, {"member": "La in place of Ga, neutral", "r²SCAN+rVV10": -0.319, "r²SCAN": -0.306, "PBEsol": -0.313, "LDA": -0.332, "HSE06": -0.296}, {"member": "Lu in place of Ga, neutral", "r²SCAN+rVV10": -0.248, "r²SCAN": -0.235, "PBEsol": -0.232, "LDA": -0.25, "HSE06": -0.238}, {"member": "Mg in place of Ga, with a charge of −1", "r²SCAN+rVV10": -0.083, "r²SCAN": -0.076, "PBEsol": -0.079, "LDA": -0.091, "HSE06": -0.075}, {"member": "Nb in place of Ga, with a charge of +2", "r²SCAN+rVV10": -0.453, "r²SCAN": -0.429, "PBEsol": -0.438, "LDA": -0.487, "HSE06": -0.427}, {"member": "Sc in place of Ga, neutral", "r²SCAN+rVV10": -0.202, "r²SCAN": -0.192, "PBEsol": -0.19, "LDA": -0.207, "HSE06": -0.186}, {"member": "Si in place of Ga, with a charge of +1", "r²SCAN+rVV10": 0.539, "r²SCAN": 0.545, "PBEsol": 0.427, "LDA": 0.422, "HSE06": 0.551}, {"member": "Ta in place of Ga, with a charge of +2", "r²SCAN+rVV10": -0.451, "r²SCAN": -0.426, "PBEsol": -0.44, "LDA": -0.482, "HSE06": -0.438}, {"member": "Ti in place of Ga, with a charge of +1", "r²SCAN+rVV10": -0.255, "r²SCAN": -0.253, "PBEsol": -0.245, "LDA": -0.269, "HSE06": -0.248}, {"member": "Y in place of Ga, neutral", "r²SCAN+rVV10": -0.293, "r²SCAN": -0.282, "PBEsol": -0.283, "LDA": -0.303, "HSE06": -0.275}, {"member": "Yb in place of Ga, neutral", "r²SCAN+rVV10": -0.267, "r²SCAN": -0.254, "PBEsol": -0.251, "LDA": -0.27, "HSE06": -0.25}, {"member": "Zn in place of Ga, with a charge of −1", "r²SCAN+rVV10": -0.069, "r²SCAN": -0.062, "PBEsol": -0.057, "LDA": -0.063, "HSE06": -0.058}, {"member": "Zr in place of Ga, with a charge of +1", "r²SCAN+rVV10": -0.376, "r²SCAN": -0.361, "PBEsol": -0.356, "LDA": -0.383, "HSE06": -0.361}, {"member": "a vacancy of Ga, with a charge of −3", "r²SCAN+rVV10": -0.795, "r²SCAN": -0.768, "PBEsol": -0.736, "LDA": -0.791, "HSE06": -0.752}], "agreement": {"margin": 0.02, "all methods": {"on_each_member's_sign": {"agree": 23, "disagree": 0}, "on_each_pair's_order": {"agree": 230, "disagree": 4, "too_close_to_tell": 19}}, "r²SCAN against r²SCAN+rVV10": {"on_each_member's_sign": {"agree": 23, "disagree": 0}, "on_each_pair's_order": {"agree": 237, "disagree": 0, "too_close_to_tell": 16}, "mean_difference": 0.00957, "mean_absolute_difference_as_percent_of_the_mean_size": 4.1, "mean_absolute_difference_in_changes_between_members_as_percent_of_their_mean_size": 3.8}, "PBEsol against r²SCAN+rVV10": {"on_each_member's_sign": {"agree": 23, "disagree": 0}, "on_each_pair's_order": {"agree": 232, "disagree": 2, "too_close_to_tell": 19}, "mean_difference": 0.00852, "mean_absolute_difference_as_percent_of_the_mean_size": 10.3, "mean_absolute_difference_in_changes_between_members_as_percent_of_their_mean_size": 14.3}, "LDA against r²SCAN+rVV10": {"on_each_member's_sign": {"agree": 23, "disagree": 0}, "on_each_pair's_order": {"agree": 233, "disagree": 4, "too_close_to_tell": 16}, "mean_difference": -0.00874, "mean_absolute_difference_as_percent_of_the_mean_size": 9.3, "mean_absolute_difference_in_changes_between_members_as_percent_of_their_mean_size": 14.3}, "HSE06 against r²SCAN+rVV10": {"on_each_member's_sign": {"agree": 23, "disagree": 0}, "on_each_pair's_order": {"agree": 239, "disagree": 0, "too_close_to_tell": 14}, "mean_difference": 0.0162, "mean_absolute_difference_as_percent_of_the_mean_size": 6.7, "mean_absolute_difference_in_changes_between_members_as_percent_of_their_mean_size": 5.2}}}, {"quantity": "the highest climb to pass the defect, in the harder direction, less the clean wall's barrier, in eV", "methods_and_checks": ["Plane-wave PAW DFT at 0 K in the DFT code. The structures are r²SCAN+rVV10's, and the other methods are single points on those, scaled to their own lattices. These barriers are for a periodic cell, and none has been checked against a measurement. In AlN eight defects' effects on one changed by 100% of their mean size, on average, in a cell of twice the area."], "members": [{"member": "Al in place of Ga, neutral", "r²SCAN+rVV10": 0.138, "r²SCAN": 0.137, "PBEsol": 0.101, "LDA": 0.1, "HSE06": 0.129}, {"member": "B in place of Ga, neutral", "r²SCAN+rVV10": 0.262, "r²SCAN": 0.27, "PBEsol": 0.249, "LDA": 0.25, "HSE06": 0.283}, {"member": "Be in place of Ga, with a charge of −1", "r²SCAN+rVV10": 0.143, "r²SCAN": 0.145, "PBEsol": 0.128, "LDA": 0.135, "HSE06": 0.149}, {"member": "Ca in place of Ga, with a charge of −1", "r²SCAN+rVV10": 0.337, "r²SCAN": 0.318, "PBEsol": 0.311, "LDA": 0.34, "HSE06": 0.32}, {"member": "Cr in place of Ga, neutral", "note": "In LDA the filled and empty levels of one structure lie only 0.12 eV apart, so its charges may not be where they are named.", "r²SCAN+rVV10": 0.287, "r²SCAN": 0.282, "PBEsol": 0.293, "LDA": 0.307, "HSE06": 0.294}, {"member": "Fe in place of Ga, neutral", "r²SCAN+rVV10": 0.082, "r²SCAN": 0.079, "PBEsol": 0.089, "LDA": 0.099, "HSE06": 0.074}, {"member": "Gd in place of Ga, neutral", "r²SCAN+rVV10": 0.238, "r²SCAN": 0.219, "PBEsol": 0.221, "LDA": 0.246, "HSE06": 0.225}, {"member": "Ge in place of Ga, with a charge of +1", "r²SCAN+rVV10": 0.268, "r²SCAN": 0.269, "PBEsol": 0.208, "LDA": 0.208, "HSE06": 0.285}, {"member": "Hf in place of Ga, with a charge of +1", "r²SCAN+rVV10": 0.148, "r²SCAN": 0.136, "PBEsol": 0.148, "LDA": 0.165, "HSE06": 0.141}, {"member": "In in place of Ga, neutral", "r²SCAN+rVV10": 0.159, "r²SCAN": 0.161, "PBEsol": 0.149, "LDA": 0.154, "HSE06": 0.158}, {"member": "La in place of Ga, neutral", "r²SCAN+rVV10": 0.296, "r²SCAN": 0.276, "PBEsol": 0.294, "LDA": 0.322, "HSE06": 0.276}, {"member": "Lu in place of Ga, neutral", "r²SCAN+rVV10": 0.17, "r²SCAN": 0.155, "PBEsol": 0.157, "LDA": 0.176, "HSE06": 0.171}, {"member": "Mg in place of Ga, with a charge of −1", "r²SCAN+rVV10": 0.152, "r²SCAN": 0.145, "PBEsol": 0.143, "LDA": 0.158, "HSE06": 0.152}, {"member": "Nb in place of Ga, with a charge of +2", "r²SCAN+rVV10": 0.202, "r²SCAN": 0.198, "PBEsol": 0.202, "LDA": 0.204, "HSE06": 0.2}, {"member": "Sc in place of Ga, neutral", "r²SCAN+rVV10": 0.16, "r²SCAN": 0.15, "PBEsol": 0.151, "LDA": 0.174, "HSE06": 0.145}, {"member": "Si in place of Ga, with a charge of +1", "r²SCAN+rVV10": 0.598, "r²SCAN": 0.599, "PBEsol": 0.485, "LDA": 0.484, "HSE06": 0.6}, {"member": "Ta in place of Ga, with a charge of +2", "r²SCAN+rVV10": 0.203, "r²SCAN": 0.2, "PBEsol": 0.2, "LDA": 0.203, "HSE06": 0.198}, {"member": "Ti in place of Ga, with a charge of +1", "r²SCAN+rVV10": 0.187, "r²SCAN": 0.182, "PBEsol": 0.193, "LDA": 0.209, "HSE06": 0.181}, {"member": "Y in place of Ga, neutral", "r²SCAN+rVV10": 0.25, "r²SCAN": 0.232, "PBEsol": 0.231, "LDA": 0.258, "HSE06": 0.232}, {"member": "Yb in place of Ga, neutral", "r²SCAN+rVV10": 0.194, "r²SCAN": 0.178, "PBEsol": 0.18, "LDA": 0.201, "HSE06": 0.186}, {"member": "Zn in place of Ga, with a charge of −1", "r²SCAN+rVV10": 0.154, "r²SCAN": 0.154, "PBEsol": 0.143, "LDA": 0.141, "HSE06": 0.162}, {"member": "Zr in place of Ga, with a charge of +1", "r²SCAN+rVV10": 0.176, "r²SCAN": 0.162, "PBEsol": 0.174, "LDA": 0.194, "HSE06": 0.165}, {"member": "a vacancy of Ga, with a charge of −3", "r²SCAN+rVV10": 0.793, "r²SCAN": 0.772, "PBEsol": 0.763, "LDA": 0.797, "HSE06": 0.785}], "agreement": {"margin": 0.02, "all methods": {"on_each_member's_sign": {"agree": 23, "disagree": 0}, "on_each_pair's_order": {"agree": 185, "disagree": 3, "too_close_to_tell": 65}}, "r²SCAN against r²SCAN+rVV10": {"on_each_member's_sign": {"agree": 23, "disagree": 0}, "on_each_pair's_order": {"agree": 200, "disagree": 0, "too_close_to_tell": 53}, "mean_difference": -0.00774, "mean_absolute_difference_as_percent_of_the_mean_size": 3.7, "mean_absolute_difference_in_changes_between_members_as_percent_of_their_mean_size": 7.0}, "PBEsol against r²SCAN+rVV10": {"on_each_member's_sign": {"agree": 23, "disagree": 0}, "on_each_pair's_order": {"agree": 203, "disagree": 0, "too_close_to_tell": 50}, "mean_difference": -0.0167, "mean_absolute_difference_as_percent_of_the_mean_size": 7.5, "mean_absolute_difference_in_changes_between_members_as_percent_of_their_mean_size": 16.8}, "LDA against r²SCAN+rVV10": {"on_each_member's_sign": {"agree": 23, "disagree": 0}, "on_each_pair's_order": {"agree": 200, "disagree": 1, "too_close_to_tell": 52}, "mean_difference": -0.00313, "mean_absolute_difference_as_percent_of_the_mean_size": 7.6, "mean_absolute_difference_in_changes_between_members_as_percent_of_their_mean_size": 20.1}, "HSE06 against r²SCAN+rVV10": {"on_each_member's_sign": {"agree": 23, "disagree": 0}, "on_each_pair's_order": {"agree": 203, "disagree": 0, "too_close_to_tell": 50}, "mean_difference": -0.00374, "mean_absolute_difference_as_percent_of_the_mean_size": 3.8, "mean_absolute_difference_in_changes_between_members_as_percent_of_their_mean_size": 8.4}}}]}